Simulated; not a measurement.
{"formula": "TaAgAl2", "space_group": "P4/mmm", "property": "orbital make-up of the electronic states", "method": {"name": "r²SCAN, with Löwdin's projections of the states", "program": "our DFT code", "known_error": "In our tests on 61 crystals, our DFT code and VASP agreed within 0.05 eV on a centre and 1 point on a share nine times in ten, but another choice of orbitals often changes a share by 10 to 60% of itself, and typically moves a centre by 0.1 eV, or by 0.3 for an early metal's d and 0.7 for a metal's p."}, "notes": ["Our DFT code projects the states on free atoms' orbitals, made orthogonal by Löwdin's method, and our own script averages over energy, so counts and shares are approximate.", "A shell's centre is the mean energy of the middle 80% of its filled states, over all its element's atoms, and its marks are the means around their 10% and 90% points. Its count includes its share of the bonds, so a formally empty shell has one too.", "Energies are from the Fermi level, and states are counted down to −12 eV, or −17 for Ta 5d and Al 3p. A shell may have gaps between its marks, so its centre is a mean and needn't be a level. Weight in a distant band can pull a mark far out, and the centre too.", "Densities of states are of both spins, and are converged to about 5%, except beside narrow peaks and in dips. Those at the Fermi level are averaged over about 0.1 eV, so beside a steep edge they take in its tail.", "The rest of the states lies in shells that aren't named, such as most elements' outer s, or in no orbital, as between the atoms. Most metals' empty p shells aren't projected on, so their neighbours' counts and shares take in part of that weight.", "These states are calculated without spin–orbit coupling, which would split Ta 5d."], "values": {"filled_shells": {"Ta 5d": {"electrons_per_atom": 4.5, "centre_eV": -2.36, "lower_mark_eV": -6.1, "upper_mark_eV": -0.5}, "Ag 4d": {"electrons_per_atom": 9.7, "centre_eV": -5.98, "lower_mark_eV": -6.9, "upper_mark_eV": -4.0}, "Al 3p": {"electrons_per_atom": 2.3, "centre_eV": -4.01, "lower_mark_eV": -7.8, "upper_mark_eV": -1.3}}, "states_at_the_fermi_level_per_eV_per_atom": 0.24, "mean_states_per_eV_per_atom_in_ranges_from_the_fermi_level": {"−1.5 to 0 eV": 0.4, "−0.3 to 0 eV": 0.3, "0 to 0.3 eV": 0.2, "0 to 1.5 eV": 0.46}, "shares_at_the_fermi_level_percent": {"Ta 5d": 65, "Al 3p": 20, "Ag 4d": 4, "the rest": 11}, "states_at_the_fermi_level_per_eV_per_atom_of_its_element": {"Ta 5d": 0.62, "Ag 4d": 0.042, "Al 3p": 0.095}}, "structure": {"cell": {"a": 4.116, "c": 3.796}, "sites": [["Ta", "1a", 0, 0, 0], ["Ag", "1c", 0.5, 0.5, 0], ["Al", "2e", 0, 0.5, 0.5]], "relaxed_in": "r²SCAN", "starting_structure": "a guess, made by putting other elements into a known structure and scaling its cell"}, "ground_state": {"method": "r²SCAN", "program": "our DFT code", "energy_above_hull_meV_per_atom": 137, "magnetic_order": "none"}, "notes_on_the_results": {"notes": ["Within 1.5 eV of the Fermi level the density of states, per eV and atom and averaged over about 0.1 eV, is highest (0.67) at +0.90 eV. Within 1.5 eV of the Fermi level it is lowest (0.18) at +0.20 eV."]}, "run_times": {"this_property": ["Our DFT code, r²SCAN single point with density of states (4 atoms, 9×9×9 k-mesh, 4,352-point k-mesh for the density of states): 16 s on 4 vCPUs (AMD EPYC)."]}}